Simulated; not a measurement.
{"formula": "La5In3O", "space_group": "I4/mcm", "property": "Bader charges", "method": {"name": "r²SCAN, with Bader's analysis of the density", "program": "our DFT code", "known_error": "In our tests on over 100 crystals, our DFT code's and VASP's mean charges of an element differed by 0.01 e in the median, and by about 0.3 e at most, in perchlorates, where our DFT code's match a calculation with all the electrons."}, "notes": ["Sites are numbered by element in the order of the structure's list, and are given only where an element's atoms differ by 0.05 e or more.", "A Bader charge is not an oxidation state: in a salt it's usually smaller, and in an alloy it also counts how the atoms share the space.", "Our own script averages the atoms' charges, and gives any maximum of the density on a bond between two like atoms of a non-metal or metalloid to those atoms.", "Electrons between the atoms, as in an electride, count as an atom's unless the density has a maximum there."], "values": {"mean_charges_e": {"La": 1.34, "In": -1.76, "O": -1.41}, "charges_of_unlike_sites_e": {"La1": 1.24, "La2": 1.36, "In1": -2.06, "In2": -1.61}, "mean_basin_volumes_Å3": {"La": 27.0, "In": 42.7, "O": 14.7}}, "structure": {"cell": {"a": 8.604, "c": 15.01}, "sites": [["La", "4c", 0, 0, 0], ["La", "16l", 0.1581, 0.6581, 0.1557], ["In", "4a", 0, 0, 0.25], ["In", "8h", 0.3761, 0.8761, 0], ["O", "4b", 0, 0.5, 0.25]], "relaxed_in": "r²SCAN", "starting_structure": "a guess, made by putting other elements into another crystal's structure, and relaxing or resizing it with learned potentials"}, "ground_state": {"method": "r²SCAN", "program": "our DFT code", "energy_above_hull_meV_per_atom": 12, "magnetic_order": "none"}, "run_times": {"this_property": ["Our DFT code, r²SCAN single point with Bader charges (18 atoms, 200 k-points): 21 s on 16 vCPUs (AMD EPYC)."]}}